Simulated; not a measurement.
{"series": "Local modes of F_i–O_i in 4H-SiC, by charge", "what_changes": "the charge", "about": "These values are gathered from the members' own records, and the series may have further members that aren't given here. A pair of members is compared in the methods that have both. The methods disagree on it if two put it in opposite orders, each by more than any stated margin, and it's otherwise too close to tell if one is within that margin. Signs are counted likewise. A percentage is null where the mean size is within the margin. Agreement between methods doesn't show that they're right.", "quantities": [{"quantity": "the harmonic wavenumber of the highest local vibrational mode of the defect's light atoms and their neighbours, in cm⁻¹", "methods_and_checks": ["Plane-wave PAW DFT in VASP, by finite displacements, in cells of 64 to 224 sites. Each method relaxes the defect itself, on one fixed lattice. A mode counts as local only outside the host's phonon bands, so a defect with none may still vibrate faster than one whose mode lies in a gap between them. Another method's value is for the mode that is highest in r²SCAN, though it may not be that method's own highest. It's r²SCAN's value times their ratio, which may be from a smaller cell or fewer k-points. A small v is a vacancy. For modes of heavier atoms, r²SCAN passed a check against 45 measured lines in semiconductors, with none in an oxide. It found no mode for one. Its harmonic values of the rest were 2.0% off on average and 9% at worst, and its changes between defects in one host were 8% off, with the right sign in 269 of the 270 that were over 3%. HSE06 was about 2% off, and PBEsol and RPBE 3 to 4% too low."], "members": [{"member": "-1", "note": "In r²SCAN it lies 23% above the host's phonon bands. The light atom with the largest share is O (56%), which is nearest to C at 1.43 Å and Si at 1.63 Å.", "r²SCAN": 1172.0, "HSE06": 1219.0, "PBEsol": 1159.0, "RPBE": 1141.0}, {"member": "+1", "note": "In r²SCAN it lies 23% above the host's phonon bands. The light atom with the largest share is O (44%), which is nearest to C at 1.39 Å and Si at 1.73 Å.", "r²SCAN": 1172.0, "HSE06": 1220.0, "PBEsol": 1155.0, "RPBE": 1145.0}], "agreement": {"margin": 10.0, "all methods": {"on_each_member's_sign": {"agree": 2, "disagree": 0}, "on_each_pair's_order": {"agree": 0, "disagree": 0, "too_close_to_tell": 1}}, "HSE06 against r²SCAN": {"on_each_member's_sign": {"agree": 2, "disagree": 0}, "on_each_pair's_order": {"agree": 0, "disagree": 0, "too_close_to_tell": 1}, "mean_difference": 47.5, "mean_absolute_difference_as_percent_of_the_mean_size": 4.1, "mean_absolute_difference_in_changes_between_members_as_percent_of_their_mean_size": null}, "PBEsol against r²SCAN": {"on_each_member's_sign": {"agree": 2, "disagree": 0}, "on_each_pair's_order": {"agree": 0, "disagree": 0, "too_close_to_tell": 1}, "mean_difference": -15.0, "mean_absolute_difference_as_percent_of_the_mean_size": 1.3, "mean_absolute_difference_in_changes_between_members_as_percent_of_their_mean_size": null}, "RPBE against r²SCAN": {"on_each_member's_sign": {"agree": 2, "disagree": 0}, "on_each_pair's_order": {"agree": 0, "disagree": 0, "too_close_to_tell": 1}, "mean_difference": -29.0, "mean_absolute_difference_as_percent_of_the_mean_size": 2.5, "mean_absolute_difference_in_changes_between_members_as_percent_of_their_mean_size": null}}}]}